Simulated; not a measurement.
{"formula": "BaHfIr", "space_group": "P4/nmm", "property": "orbital make-up of the electronic states", "method": {"name": "r²SCAN, with Löwdin's projections of the states", "program": "our DFT code", "known_error": "In our tests on 61 crystals, our DFT code and VASP agreed within 0.05 eV on a centre and 1 point on a share nine times in ten, but another choice of orbitals often changes a share by 10 to 60% of itself, and typically moves a centre by 0.1 eV, or by 0.3 for an early metal's d and 0.7 for a metal's p."}, "notes": ["Our DFT code projects the states on free atoms' orbitals, made orthogonal by Löwdin's method, and our own script averages over energy, so counts and shares are approximate.", "A shell's centre is the mean energy of the middle 80% of its filled states, over all its element's atoms, and its marks are the means around their 10% and 90% points. Its count includes its share of the bonds, so a formally empty shell has one too.", "Energies are from the Fermi level, and states are counted down to −12 eV, or −17 for Ba 5p and Hf 5d. A shell may have gaps between its marks, so its centre is a mean and needn't be a level. Weight in a distant band can pull a mark far out, and the centre too.", "Densities of states are of both spins, and are converged to about 5%, except beside narrow peaks and in dips. Those at the Fermi level are averaged over about 0.1 eV, so beside a steep edge they take in its tail.", "The rest of the states lies in shells that aren't named, such as most elements' outer s, or in no orbital, as between the atoms. Most metals' empty p shells aren't projected on, so their neighbours' counts and shares take in part of that weight.", "The empty d shell of Ba is projected on for the shares, and not for the counts.", "The d shell of Ba is wide enough to take in part of the neighbours' states, so its weight at the Fermi level can be too high.", "These states are calculated without spin–orbit coupling, which would split Ba 5p, Hf 5d and Ir 5d."], "caution": "The crystal's structure or ground state is in some doubt; see the notes after the results.", "values": {"filled_shells": {"Ba 5p": {"electrons_per_atom": 6.0, "centre_eV": -14.33, "lower_mark_eV": -14.5, "upper_mark_eV": -14.2}, "Hf 5d": {"electrons_per_atom": 3.0, "centre_eV": -2.82, "lower_mark_eV": -4.2, "upper_mark_eV": -0.4}, "Ir 5d": {"electrons_per_atom": 8.2, "centre_eV": -3.04, "lower_mark_eV": -3.8, "upper_mark_eV": -2.1}}, "states_at_the_fermi_level_per_eV_per_atom": 0.76, "mean_states_per_eV_per_atom_in_ranges_from_the_fermi_level": {"−1.5 to 0 eV": 0.61, "−0.3 to 0 eV": 0.68, "0 to 0.3 eV": 1.13, "0 to 1.5 eV": 1.03}, "shares_at_the_fermi_level_percent": {"Hf 5d": 39, "Ba 5d": 35, "Ir 5d": 8, "the rest": 17}, "states_at_the_fermi_level_per_eV_per_atom_of_its_element": {"Ba 5d": 0.8, "Hf 5d": 0.9, "Ir 5d": 0.18}}, "structure": {"origin_choice": 2, "cell": {"a": 4.506, "c": 9.587}, "sites": [["Ba", "2c", 0.25, 0.25, 0.3134], ["Hf", "2a", 0.75, 0.25, 0], ["Ir", "2c", 0.25, 0.25, 0.8548]], "relaxed_in": "r²SCAN", "starting_structure": "a guess, made by putting other elements into a known structure and scaling its cell"}, "ground_state": {"method": "r²SCAN", "program": "our DFT code", "energy_above_hull_meV_per_atom": 99, "magnetic_order": "none"}, "notes_on_the_results": {"notes": ["Within 1.5 eV of the Fermi level the density of states, per eV and atom and averaged over about 0.1 eV, is highest (1.79) at +1.15 eV. It stays above half of that from +0.93 to +1.38 eV. Within 1.5 eV of the Fermi level it is lowest (0.41) at −0.65 eV.", "The remaining notes are on the crystal's structure and ground state.", "The crystal's relaxation moved far from the starting structure.", "Spin–orbit coupling takes the ground state's density of states at the Fermi level from 0.76 to 0.99 per eV per atom. So large a change may come from a sharp peak, and is then unreliable."]}, "run_times": {"this_property": ["Our DFT code, r²SCAN single point with density of states, 2 runs (6 atoms, 256 k-points, 1,575-point k-mesh for the density of states): 46 to 56 s each on 4 vCPUs (AMD EPYC).", "Of these, the runs added for the analysis of the shells (methods run: r²SCAN) used 3.7 vCPU-minutes.", "Of these, the runs added for the analysis of the Fermi level (methods run: r²SCAN) used 3.1 vCPU-minutes.", "A calculation may also rest on runs that weren't added for it."]}}